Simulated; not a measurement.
{"material": "Cmce BaB₂Se₆(001) on R-3m KErS₂(10-14)", "family": "junctions of semiconductors and insulators", "design": {"substrate": "KErS2", "film": "BaB2Se6", "fit": 1}, "method": "One abrupt interface between two stoichiometric slabs in vacuum, at 0 K, with the film strained to the substrate. Indices are on the axes of each space group's standard setting. Each crystal was relaxed beforehand in r²SCAN+rVV10 in VASP. The learned potential PET-MAD ranked its faces and endings, and with D3 chose the arrangement, and but for magnetic metals and some other magnets set the film's thinning and inner displacements and each slab's far face, which DFT holds as they are. r²SCAN+rVV10 in our DFT code (PAW, 480 eV, dipole correction) relaxed up to 6 Å on each side of the interface, and the same atoms of each slab alone, for up to three pairs of endings. The values are those of the pair with the highest work of separation less the cost of its two cuts, which is the potential's less what the bare slabs gain in DFT. Band edges are those of the unstrained bulk crystals in HSE06, plus any spin–orbit shift from r²SCAN in VASP, lined up by the atoms' potentials in each slab's middle, and followed to the interface along any field there.", "check_against_measurements": {"summary": "The valence offsets were compared with published measurements on 103 pairs, whatever face was measured, and the conduction offsets on 40, many of them derived from measured gaps. They were 0.91 and 0.93 eV off (root mean square). Half of the valence offsets were within 0.38 eV, but 19 missed by over 1 eV, and the worst by 3.9 eV. Sorted afterwards, those with a face that is said to be made neutral by a partly filled plane, or with a warning of a field, did no better than predicting no change, and those with a gap of over 6 eV were about 1.2 eV off. The work and the dipole are unchecked. About a fifth of the library was added after this comparison: most of its magnets, ordered alloys and semimetals, every crystal of over 24 atoms, and those with Pr, Nd or a noble gas.", "properties": {"valence offset": {"bar": "missed, with a mean error in a change of 0.92 eV, against a bar of 0.35 and 1.76 for predicting no change", "least_change_taken_as_resolved": "0.95 eV"}, "conduction offset": {"bar": "missed, with a mean error in a change of 0.70 eV, against a bar of 0.35 and 1.42 for predicting no change", "least_change_taken_as_resolved": "0.95 eV"}}}, "known_limit": "Where our DFT code holds a lanthanide's 4f shell in the core, it uses pslibrary's PAW files with an added f projector. That projector was set by agreement with VASP, so a repeat in VASP isn't wholly independent.", "warnings": ["The 4f electrons of Er are held in the core, as for a trivalent atom, by pslibrary's PAW files with an added f projector that was set by agreement with VASP.", "Nothing tests how far the two crystals would react in time, or whether this interface could be grown. Other faces, endings or oxygen contents can give very different values."], "substrate": {"formula": "KErS2", "space_group": "R-3m", "lattice_lengths_A": [3.98, 3.98, 21.797], "face": "(10-14)", "cells_in_the_ending": 1, "outer_planes_before_relaxing": "KErS, S at 0.4 Å, KErS at 3.0 Å", "on_the_relaxed_bare_face": "each element's outermost atom lies at a depth of 0.0 Å for K, 0.0 Å for S and 0.4 Å for Er", "hse06_gap_eV": 3.2, "r2scan_rvv10_gap_without_spin_orbit_coupling_eV": 2.67, "spin_orbit_coupling_included": true, "bare_ionisation_energy_eV": 5.35, "bare_electron_affinity_eV": 2.15}, "film": {"formula": "BaB2Se6", "space_group": "Cmce", "lattice_lengths_A": [11.283, 7.697, 10.299], "face": "(001)", "cells_in_the_ending": 1, "outer_planes_before_relaxing": "Se, Se₂ at 0.5 Å, BaB₂ at 1.4 Å, Se₂ at 2.4 Å", "on_the_relaxed_bare_face": "each element's outermost atom lies at a depth of 0.0 Å for Se, 1.3 Å for B and 1.6 Å for Ba", "note": "The lattice lengths are the unstrained crystal's, and the bare levels the strained film's.", "hse06_gap_eV": 2.59, "r2scan_rvv10_gap_without_spin_orbit_coupling_eV": 1.95, "spin_orbit_coupling_included": true, "bare_ionisation_energy_eV": 6.04, "bare_electron_affinity_eV": 3.45}, "fit": "3 cells of BaB₂Se₆(001) on 4 of KErS₂(10-14), with [010] along [1-210], in 136.8 Å² and 220 atoms; the film is strained by +3.4% and +1.6% in the plane and −0.8% along its normal", "values": {"valence_offset_eV": -0.31, "conduction_offset_eV": -0.92, "work_of_separation_J_per_m2": 0.31, "shortest_distance_across_A": 3.09, "interface_dipole_eV": 0.39, "alignment": "staggered (type II), with the lower conduction edge in BaB₂Se₆ and the higher valence edge in KErS₂"}, "standard_errors": {}, "definitions": {"valence_offset_eV": "The film's valence edge less the substrate's.", "conduction_offset_eV": "The film's conduction edge less the substrate's.", "work_of_separation_J_per_m2": "The energy to part the interface into two relaxed slabs, with the film still strained.", "shortest_distance_across_A": "The shortest distance between an atom of the substrate and one of the film.", "interface_dipole_eV": "How far joining raises the film's levels against the substrate's, from where a common vacuum level puts them."}, "search": ["the learned potential PET-MAD, with D3's dispersion, relaxed 32 placings, and has a work of separation of 0.34 J/m² for this one", "KErS₂ ends, before relaxing and in one cell of its face, in KErS, S at 0.4 Å, KErS at 3.0 Å", "BaB₂Se₆ ends, before relaxing and in one cell of its face, in Se, Se₂ at 0.5 Å, BaB₂ at 1.4 Å, Se₂ at 2.4 Å", "the potential has no spin, and was given Y in place of Er"], "other_endings": [], "bonding": "shortest distance across 3.09 Å (Se–Er, the film's atom first); contacts within 1.17 times their covalent radii and 0.7 Å of both atoms' shortest: Se–Er 2.2 per nm² at 3.09–3.43 Å, Se–K 4.4 per nm² at 3.24–3.76 Å", "structure": {"cell_A": [[-7.959, 0.0, 0.0], [-3.98, -17.194, 0.0], [0.0, 0.0, 51.84]], "symbols": "S K Er S S K Er S S K Er S S K Er S S K Er S S K Er S S K Er S S K Er S S K Er S S K Er S S K Er S S K Er S S K Er S S K Er S S K Er S S K Er S S K Er S S K Er S S K Er S S K Er S S K Er S S K Er S S K Er S S K Er S S K Er S S K Er S S K Er S S K Er S Se Se Se Ba B B Se Se Se Se Se Se Ba B B Se Se Se Se Se Se Ba B B Se Se Se Se Se Se Ba B B Se Se Se Se Se Se Ba B B Se Se Se Se Se Se Ba B B Se Se Se Se Se Se Ba B B Se Se Se Se Se Se Ba B B Se Se Se Se Se Se Ba B B Se Se Se Se Se Se Ba B B Se Se Se Se Se Se Ba B B Se Se Se Se Se Se Ba B B Se Se Se", "substrate_atoms": 112, "positions_from_the_learned_potential_A": [[-5.97, -0.1, 6.55], [-7.95, -2.56, 6.56], [-7.96, -6.95, 6.95], [-5.97, -5.03, 6.91], [-7.96, -6.84, 9.6], [-5.97, -0.68, 9.67], [-5.97, -4.92, 9.66], [-7.96, -3.07, 9.84], [-5.97, -4.92, 12.45], [-7.96, -7.37, 12.63], [-7.96, -3.07, 12.63], [-5.97, -1.22, 12.82], [-7.96, -3.08, 15.36], [-5.97, -5.53, 15.54], [-5.97, -1.23, 15.54], [-7.96, -7.97, 15.73], [-5.97, -1.24, 18.27], [-7.96, -3.68, 18.46], [-7.96, -7.98, 18.46], [-5.97, -6.13, 18.64], [-7.96, -8.0, 21.23], [-5.97, -1.79, 21.39], [-5.97, -6.14, 21.42], [-7.95, -4.23, 21.52], [-5.96, -6.06, 24.14], [-7.98, -8.51, 24.51], [-7.94, -4.15, 24.24], [-5.95, -2.35, 24.44], [-1.99, -0.1, 6.55], [-3.97, -2.56, 6.56], [-3.98, -6.95, 6.95], [-1.99, -5.03, 6.91], [-3.98, -6.84, 9.6], [-1.99, -0.68, 9.67], [-1.99, -4.92, 9.66], [-3.98, -3.07, 9.84], [-1.99, -4.92, 12.45], [-3.98, -7.37, 12.63], [-3.98, -3.07, 12.63], [-1.99, -1.22, 12.82], [-3.98, -3.08, 15.36], [-1.99, -5.53, 15.54], [-1.99, -1.23, 15.54], [-3.98, -7.97, 15.73], [-1.99, -1.24, 18.27], [-3.98, -3.68, 18.46], [-3.98, -7.98, 18.46], [-1.99, -6.13, 18.64], [-3.98, -8.0, 21.23], [-1.98, -1.79, 21.44], [-1.98, -6.14, 21.43], [-3.98, -4.23, 21.49], [-1.99, -6.05, 24.15], [-3.98, -8.48, 24.47], [-3.98, -4.15, 24.15], [-2.0, -2.42, 24.53], [-5.97, -8.7, 6.55], [-7.95, -11.16, 6.56], [-7.96, -15.55, 6.95], [-5.97, -13.63, 6.91], [-7.96, -15.44, 9.6], [-5.97, -9.28, 9.67], [-5.97, -13.51, 9.66], [-7.96, -11.66, 9.84], [-5.97, -13.52, 12.45], [-7.96, -15.97, 12.63], [-7.96, -11.67, 12.63], [-5.97, -9.81, 12.82], [-7.96, -11.68, 15.36], [-5.97, -14.12, 15.54], [-5.97, -9.82, 15.54], [-7.96, -16.57, 15.73], [-5.97, -9.84, 18.27], [-7.96, -12.28, 18.46], [-7.96, -16.58, 18.46], [-5.97, -14.72, 18.64], [-7.96, -16.59, 21.23], [-5.97, -10.39, 21.47], [-5.97, -14.72, 21.42], [-7.96, -12.83, 21.53], [-5.97, -14.64, 24.12], [-7.95, -17.11, 24.49], [-7.98, -12.74, 24.24], [-5.99, -10.96, 24.6], [-9.95, -8.7, 6.55], [-3.97, -11.16, 6.56], [-3.98, -15.55, 6.95], [-9.95, -13.63, 6.91], [-3.98, -15.44, 9.6], [-9.95, -9.28, 9.67], [-9.95, -13.51, 9.66], [-3.98, -11.66, 9.84], [-9.95, -13.52, 12.45], [-3.98, -15.97, 12.63], [-3.98, -11.67, 12.63], [-9.95, -9.81, 12.82], [-3.98, -11.68, 15.36], [-9.95, -14.12, 15.54], [-9.95, -9.82, 15.54], [-3.98, -16.57, 15.73], [-9.95, -9.84, 18.27], [-3.98, -12.28, 18.46], [-3.98, -16.58, 18.46], [-9.95, -14.72, 18.64], [-3.98, -16.59, 21.24], [-9.95, -10.4, 21.38], [-9.96, -14.73, 21.46], [-3.98, -12.82, 21.53], [-9.97, -14.66, 24.21], [-4.0, -17.09, 24.51], [-4.01, -12.74, 24.24], [-9.95, -10.98, 24.37], [-7.19, -9.86, 45.29], [-4.77, -7.7, 44.94], [-4.76, -12.03, 44.94], [-6.34, -4.13, 43.61], [-6.33, -11.17, 43.94], [-6.33, -8.56, 43.94], [-7.69, -12.42, 43.05], [-7.69, -7.31, 43.04], [-5.7, -9.86, 42.43], [-9.45, -9.86, 40.23], [-7.68, -6.51, 39.75], [-7.7, -13.17, 39.77], [-6.24, -9.83, 38.81], [-6.24, -14.26, 38.82], [-6.24, -5.42, 38.79], [-4.78, -13.19, 37.85], [-4.76, -6.49, 37.84], [-3.02, -9.82, 37.38], [-7.01, -9.82, 35.12], [-4.78, -7.47, 34.65], [-4.76, -12.22, 34.65], [-6.25, -4.1, 33.69], [-6.24, -11.15, 33.71], [-6.24, -8.53, 33.68], [-7.69, -12.23, 32.75], [-7.7, -7.45, 32.73], [-5.48, -9.86, 32.26], [-9.72, -9.94, 30.08], [-7.73, -6.72, 29.53], [-7.59, -12.9, 29.35], [-6.38, -9.78, 28.87], [-6.34, -14.3, 28.52], [-6.42, -5.5, 28.55], [-4.65, -13.64, 27.47], [-4.85, -6.41, 27.54], [-3.36, -9.79, 27.37], [-11.17, -15.59, 45.29], [-8.75, -13.43, 44.94], [-4.76, -0.57, 44.94], [-2.36, -9.86, 43.61], [-10.31, -16.9, 43.94], [-10.31, -14.29, 43.94], [-7.69, -0.96, 43.05], [-3.71, -13.04, 43.04], [-9.68, -15.6, 42.43], [-5.47, -15.59, 40.23], [-3.7, -12.24, 39.75], [-7.7, -1.71, 39.77], [-10.22, -15.56, 38.81], [-6.24, -2.79, 38.82], [-10.21, -11.15, 38.79], [-4.78, -1.73, 37.85], [-8.74, -12.22, 37.84], [-7.0, -15.56, 37.38], [-10.99, -15.55, 35.12], [-8.76, -13.2, 34.65], [-4.76, -0.76, 34.65], [-10.23, -9.84, 33.69], [-10.22, -16.89, 33.71], [-10.22, -14.26, 33.68], [-7.69, -0.77, 32.75], [-3.72, -13.18, 32.73], [-9.46, -15.59, 32.26], [-5.78, -15.55, 30.1], [-3.61, -12.55, 29.34], [-7.8, -1.64, 29.51], [-10.4, -15.77, 28.96], [-6.45, -2.81, 28.5], [-10.31, -11.18, 28.48], [-4.93, -1.82, 27.49], [-8.66, -11.9, 27.43], [-7.36, -15.65, 27.35], [-3.21, -4.13, 45.29], [-0.79, -1.97, 44.94], [-8.74, -6.3, 44.94], [-6.34, -15.6, 43.61], [-2.35, -5.44, 43.94], [-2.35, -2.83, 43.94], [-3.71, -6.69, 43.05], [-3.71, -1.58, 43.04], [-1.72, -4.13, 42.43], [-5.47, -4.12, 40.23], [-3.7, -0.77, 39.75], [-3.72, -7.44, 39.77], [-2.26, -4.09, 38.81], [-2.26, -8.53, 38.82], [-6.24, -16.88, 38.79], [-8.76, -7.46, 37.85], [-0.78, -0.75, 37.84], [-7.0, -4.09, 37.38], [-3.03, -4.09, 35.12], [-0.8, -1.74, 34.65], [-8.74, -6.49, 34.65], [-6.25, -15.57, 33.69], [-2.26, -5.42, 33.71], [-2.26, -2.8, 33.68], [-3.71, -6.5, 32.75], [-3.72, -1.72, 32.73], [-1.5, -4.13, 32.26], [-5.73, -4.12, 29.96], [-3.9, -1.03, 29.55], [-3.79, -7.2, 29.55], [-2.46, -4.04, 28.9], [-2.46, -8.54, 28.71], [-6.51, -16.93, 28.72], [-8.89, -7.64, 27.66], [-1.02, -0.67, 27.68], [-7.41, -4.2, 27.3]], "relaxed_positions_A": [[-5.97, -0.1, 6.55], [-7.95, -2.56, 6.56], [-7.96, -6.95, 6.95], [-5.97, -5.03, 6.91], [-7.96, -6.84, 9.6], [-5.97, -0.68, 9.67], [-5.97, -4.92, 9.66], [-7.96, -3.07, 9.84], [-5.97, -4.92, 12.45], [-7.96, -7.37, 12.63], [-7.96, -3.07, 12.63], [-5.97, -1.22, 12.82], [-7.96, -3.08, 15.36], [-5.97, -5.53, 15.54], [-5.97, -1.23, 15.54], [-7.96, -7.97, 15.73], [-5.97, -1.24, 18.27], [-7.96, -3.68, 18.46], [-7.96, -7.98, 18.46], [-5.97, -6.13, 18.64], [-7.96, -7.98, 21.21], [-5.97, -1.79, 21.37], [-5.98, -6.15, 21.38], [-7.95, -4.26, 21.52], [-5.96, -6.07, 24.1], [-7.98, -8.53, 24.44], [-7.94, -4.19, 24.17], [-5.94, -2.4, 24.44], [-1.99, -0.1, 6.55], [-3.97, -2.56, 6.56], [-3.98, -6.95, 6.95], [-1.99, -5.03, 6.91], [-3.98, -6.84, 9.6], [-1.99, -0.68, 9.67], [-1.99, -4.92, 9.66], [-3.98, -3.07, 9.84], [-1.99, -4.92, 12.45], [-3.98, -7.37, 12.63], [-3.98, -3.07, 12.63], [-1.99, -1.22, 12.82], [-3.98, -3.08, 15.36], [-1.99, -5.53, 15.54], [-1.99, -1.23, 15.54], [-3.98, -7.97, 15.73], [-1.99, -1.24, 18.27], [-3.98, -3.68, 18.46], [-3.98, -7.98, 18.46], [-1.99, -6.13, 18.64], [-3.98, -7.98, 21.2], [-1.98, -1.8, 21.42], [-1.98, -6.15, 21.39], [-3.98, -4.26, 21.48], [-1.99, -6.05, 24.12], [-3.98, -8.51, 24.41], [-3.98, -4.2, 24.08], [-2.01, -2.5, 24.56], [-5.97, -8.7, 6.55], [-7.95, -11.16, 6.56], [-7.96, -15.55, 6.95], [-5.97, -13.63, 6.91], [-7.96, -15.44, 9.6], [-5.97, -9.28, 9.67], [-5.97, -13.51, 9.66], [-7.96, -11.66, 9.84], [-5.97, -13.52, 12.45], [-7.96, -15.97, 12.63], [-7.96, -11.67, 12.63], [-5.97, -9.81, 12.82], [-7.96, -11.68, 15.36], [-5.97, -14.12, 15.54], [-5.97, -9.82, 15.54], [-7.96, -16.57, 15.73], [-5.97, -9.84, 18.27], [-7.96, -12.28, 18.46], [-7.96, -16.58, 18.46], [-5.97, -14.72, 18.64], [-7.96, -16.58, 21.21], [-5.97, -10.4, 21.43], [-5.97, -14.74, 21.38], [-7.96, -12.86, 21.51], [-5.97, -14.64, 24.07], [-7.94, -17.12, 24.42], [-7.97, -12.78, 24.15], [-5.99, -11.02, 24.57], [-9.95, -8.7, 6.55], [-3.97, -11.16, 6.56], [-3.98, -15.55, 6.95], [-9.95, -13.63, 6.91], [-3.98, -15.44, 9.6], [-9.95, -9.28, 9.67], [-9.95, -13.51, 9.66], [-3.98, -11.66, 9.84], [-9.95, -13.52, 12.45], [-3.98, -15.97, 12.63], [-3.98, -11.67, 12.63], [-9.95, -9.81, 12.82], [-3.98, -11.68, 15.36], [-9.95, -14.12, 15.54], [-9.95, -9.82, 15.54], [-3.98, -16.57, 15.73], [-9.95, -9.84, 18.27], [-3.98, -12.28, 18.46], [-3.98, -16.58, 18.46], [-9.95, -14.72, 18.64], [-3.98, -16.58, 21.21], [-9.95, -10.41, 21.36], [-9.95, -14.75, 21.41], [-3.98, -12.86, 21.51], [-9.97, -14.66, 24.16], [-4.0, -17.11, 24.45], [-4.01, -12.77, 24.15], [-9.95, -11.05, 24.38], [-7.2, -9.88, 45.16], [-4.77, -7.72, 44.82], [-4.77, -12.05, 44.82], [-6.35, -4.15, 43.48], [-6.34, -11.19, 43.82], [-6.34, -8.58, 43.82], [-7.7, -12.44, 42.93], [-7.7, -7.33, 42.92], [-5.71, -9.88, 42.31], [-9.46, -9.88, 40.11], [-7.69, -6.53, 39.63], [-7.71, -13.19, 39.64], [-6.25, -9.85, 38.68], [-6.25, -14.28, 38.69], [-6.24, -5.44, 38.67], [-4.79, -13.21, 37.73], [-4.77, -6.51, 37.72], [-3.03, -9.85, 37.26], [-7.01, -9.84, 35.0], [-4.79, -7.49, 34.53], [-4.77, -12.24, 34.53], [-6.25, -4.12, 33.57], [-6.25, -11.17, 33.59], [-6.25, -8.55, 33.56], [-7.7, -12.25, 32.62], [-7.71, -7.47, 32.61], [-5.49, -9.88, 32.14], [-9.67, -9.94, 29.99], [-7.71, -6.74, 29.45], [-7.62, -12.93, 29.29], [-6.4, -9.83, 28.69], [-6.35, -14.31, 28.47], [-6.41, -5.52, 28.47], [-4.68, -13.62, 27.41], [-4.86, -6.46, 27.44], [-3.35, -9.79, 27.32], [-11.17, -15.62, 45.16], [-8.75, -13.45, 44.82], [-4.77, -0.59, 44.82], [-2.37, -9.89, 43.48], [-10.32, -16.92, 43.82], [-10.32, -14.31, 43.82], [-7.7, -0.98, 42.93], [-3.72, -13.06, 42.92], [-9.69, -15.62, 42.31], [-5.48, -15.61, 40.11], [-3.71, -12.26, 39.63], [-7.71, -1.73, 39.64], [-10.23, -15.58, 38.68], [-6.25, -2.82, 38.69], [-10.22, -11.17, 38.67], [-4.79, -1.75, 37.73], [-8.75, -12.24, 37.72], [-7.01, -15.58, 37.26], [-10.99, -15.58, 35.0], [-8.77, -13.22, 34.53], [-4.77, -0.78, 34.53], [-10.23, -9.86, 33.57], [-10.23, -16.91, 33.59], [-10.23, -14.28, 33.56], [-7.7, -0.79, 32.62], [-3.73, -13.2, 32.61], [-9.47, -15.61, 32.14], [-5.75, -15.59, 30.03], [-3.63, -12.55, 29.29], [-7.79, -1.67, 29.44], [-10.41, -15.78, 28.83], [-6.45, -2.83, 28.4], [-10.31, -11.2, 28.42], [-4.97, -1.79, 27.37], [-8.7, -11.97, 27.34], [-7.35, -15.66, 27.3], [-3.22, -4.15, 45.16], [-0.79, -1.99, 44.82], [-8.75, -6.32, 44.82], [-6.35, -15.62, 43.48], [-2.36, -5.46, 43.82], [-2.36, -2.85, 43.82], [-3.72, -6.71, 42.93], [-3.72, -1.6, 42.92], [-1.73, -4.15, 42.31], [-5.48, -4.14, 40.11], [-3.71, -0.8, 39.63], [-3.73, -7.46, 39.64], [-2.27, -4.12, 38.68], [-2.27, -8.55, 38.69], [-6.24, -16.91, 38.67], [-8.77, -7.48, 37.73], [-0.79, -0.78, 37.72], [-7.01, -4.11, 37.26], [-3.04, -4.11, 35.0], [-0.81, -1.76, 34.53], [-8.75, -6.51, 34.53], [-6.25, -15.59, 33.57], [-2.27, -5.44, 33.59], [-2.27, -2.82, 33.56], [-3.72, -6.52, 32.62], [-3.73, -1.74, 32.61], [-1.51, -4.15, 32.14], [-5.67, -4.14, 29.84], [-3.93, -1.04, 29.47], [-3.79, -7.2, 29.47], [-2.47, -4.02, 28.63], [-2.47, -8.54, 28.65], [-6.52, -16.95, 28.66], [-8.91, -7.62, 27.59], [-1.04, -0.72, 27.61], [-7.4, -4.22, 27.22]], "largest_force_eV_per_A": 0.036}, "run_times": ["structure search with the learned potential PET-MAD and D3 (220 atoms): 342 s on 16 vCPUs (Intel Xeon).", "r²SCAN+rVV10 potentials and edges of a bulk crystal in our DFT code, 2 runs (4 to 18 atoms): 4 to 7 s each on 16 vCPUs (AMD EPYC).", "HSE06 band edges of a bulk crystal in our DFT code (4 atoms): 20 s on 16 vCPUs (AMD EPYC).", "HSE06 band edges of a bulk crystal in our DFT code (18 atoms): 23 s on 16 vCPUs (Intel Xeon).", "r²SCAN+rVV10 relaxation of a slab in our DFT code, 3 runs (108 to 220 atoms): 171 to 1,191 s each on 16 vCPUs (Intel Xeon).", "r²SCAN+rVV10 single point of a slab in our DFT code, 3 runs (108 to 220 atoms): 124 to 1,776 s each on 16 vCPUs (Intel Xeon)."]}